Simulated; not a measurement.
{"series": "Wet etching by HO₂⁻, as an oxidant, with 3 further water molecules: MF–H with two M′H₃ groups", "what_changes": "the elements M and M′", "about": "These values are gathered from the members' own records, and the series may have further members that aren't given here. A pair of members is compared in the methods that have both. The methods disagree on it if two put it in opposite orders, each by more than any stated margin, and it's otherwise too close to tell if one is within that margin. Signs are counted likewise. A percentage is null where the mean size is within the margin. Agreement between methods doesn't show that they're right.", "quantities": [{"quantity": "the free-energy barrier at 25 °C, in kJ/mol, as the largest rise from the separate reactants, their complex or an intermediate", "methods_and_checks": ["Each cluster is a free molecule, whose name gives the bond that breaks after a dash, or as atoms 1 and 2 of its SMILES, and one step's rate isn't a film's etch rate. The functionals' values are def2-TZVPD single points by PySCF 2.15.1, in SMD water unless another continuum is named, on B3LYP-D4's structures, which a learned potential proposed, and with B3LYP-D4's vibrations. Any CCSD(T) is Psi4 1.11's DLPNO, with MP2's correction to the basis limit and ωB97M-V's solvation. The separate reactants are the cluster alone, and the etchant with its waters, each at 1 mol/L but for water, which is pure. Every method's barrier is along the path whose top is the lowest found by ωB97M-V, though it may start from a minimum beside that path, and every method's highest free energy is on that same path, which needn't be the lowest by the other methods. These calculations missed their check against measurements. ωB97M-V's barriers are 13 kJ/mol (17%) off on average for molecules in water, and order 49 of 53 clearly different pairs rightly, but its differences are about as far off as the measured ones are large. Against films' etch rates it's 27 kJ/mol (30%) off for Si, Ge and their compounds, and 44 (54%) too low for metals' oxides. It orders only 24 of 35 clear pairs of films rightly, and wrongly makes nitride faster than silica in dilute HF, and Ge slower than Si in H₂O₂.", "In our oxidations by peroxides, ωB97M-V is on average 14 kJ/mol (about 12% of the barrier) above CCSD(T) at 100 highest saddles whose O–O is over 1.7 Å, by up to 49, but on average level with it at 292 shorter ones. So a barrier with a long O–O is probably too high, and its choice between two mechanisms with unlike O–O lengths is unreliable.", "The products' complex is the lowest oxidised form that was found, which may lie further steps beyond the last saddle."], "members": [{"member": "Si(SiH₃)₂F–H", "note": "Oxidation in several steps.", "ωB97M-V": 68.7, "PBE0-D3(BJ)": 43.4, "r²SCAN-D4": 29.1, "LC-ωPBE-D3(BJ)": 84.6, "CCSD(T)": 43.7, "ωB97M-V in C-PCM": 74.3}, {"member": "Ge(SiH₃)₂F–H", "note": "Oxidation in several steps.", "ωB97M-V": 117.6, "PBE0-D3(BJ)": 100.9, "r²SCAN-D4": 71.6, "LC-ωPBE-D3(BJ)": 139.5, "ωB97M-V in C-PCM": 114.8}, {"member": "Ge(GeH₃)₂F–H", "note": "Oxidation in several steps.", "ωB97M-V": 121.4, "PBE0-D3(BJ)": 103.7, "r²SCAN-D4": 69.1, "LC-ωPBE-D3(BJ)": 148.1, "ωB97M-V in C-PCM": 123.3}], "agreement": {"margin": 4.0, "all methods": {"on_each_member's_sign": {"agree": 3, "disagree": 0}, "on_each_pair's_order": {"agree": 2, "disagree": 0, "too_close_to_tell": 1}}, "PBE0-D3(BJ) against ωB97M-V": {"on_each_member's_sign": {"agree": 3, "disagree": 0}, "on_each_pair's_order": {"agree": 2, "disagree": 0, "too_close_to_tell": 1}, "mean_difference": -19.9, "mean_absolute_difference_as_percent_of_the_mean_size": 19.4, "mean_absolute_difference_in_changes_between_members_as_percent_of_their_mean_size": 16.3}, "r²SCAN-D4 against ωB97M-V": {"on_each_member's_sign": {"agree": 3, "disagree": 0}, "on_each_pair's_order": {"agree": 2, "disagree": 0, "too_close_to_tell": 1}, "mean_difference": -46.0, "mean_absolute_difference_as_percent_of_the_mean_size": 44.8, "mean_absolute_difference_in_changes_between_members_as_percent_of_their_mean_size": 24.1}, "LC-ωPBE-D3(BJ) against ωB97M-V": {"on_each_member's_sign": {"agree": 3, "disagree": 0}, "on_each_pair's_order": {"agree": 2, "disagree": 0, "too_close_to_tell": 1}, "mean_difference": 21.5, "mean_absolute_difference_as_percent_of_the_mean_size": 21.0, "mean_absolute_difference_in_changes_between_members_as_percent_of_their_mean_size": 20.5}, "ωB97M-V in C-PCM against ωB97M-V": {"on_each_member's_sign": {"agree": 3, "disagree": 0}, "on_each_pair's_order": {"agree": 2, "disagree": 0, "too_close_to_tell": 1}, "mean_difference": 1.57, "mean_absolute_difference_as_percent_of_the_mean_size": 3.3, "mean_absolute_difference_in_changes_between_members_as_percent_of_their_mean_size": 15.9}}}, {"quantity": "the path's highest free energy above the separate reactants at 25 °C, in kJ/mol", "methods_and_checks": ["Each cluster is a free molecule, whose name gives the bond that breaks after a dash, or as atoms 1 and 2 of its SMILES, and one step's rate isn't a film's etch rate. The functionals' values are def2-TZVPD single points by PySCF 2.15.1, in SMD water unless another continuum is named, on B3LYP-D4's structures, which a learned potential proposed, and with B3LYP-D4's vibrations. Any CCSD(T) is Psi4 1.11's DLPNO, with MP2's correction to the basis limit and ωB97M-V's solvation. The separate reactants are the cluster alone, and the etchant with its waters, each at 1 mol/L but for water, which is pure. Every method's barrier is along the path whose top is the lowest found by ωB97M-V, though it may start from a minimum beside that path, and every method's highest free energy is on that same path, which needn't be the lowest by the other methods. These calculations missed their check against measurements. ωB97M-V's barriers are 13 kJ/mol (17%) off on average for molecules in water, and order 49 of 53 clearly different pairs rightly, but its differences are about as far off as the measured ones are large. Against films' etch rates it's 27 kJ/mol (30%) off for Si, Ge and their compounds, and 44 (54%) too low for metals' oxides. It orders only 24 of 35 clear pairs of films rightly, and wrongly makes nitride faster than silica in dilute HF, and Ge slower than Si in H₂O₂.", "In our oxidations by peroxides, ωB97M-V is on average 14 kJ/mol (about 12% of the barrier) above CCSD(T) at 100 highest saddles whose O–O is over 1.7 Å, by up to 49, but on average level with it at 292 shorter ones. So a barrier with a long O–O is probably too high, and its choice between two mechanisms with unlike O–O lengths is unreliable.", "The products' complex is the lowest oxidised form that was found, which may lie further steps beyond the last saddle."], "members": [{"member": "Si(SiH₃)₂F–H", "ωB97M-V": 52.7, "PBE0-D3(BJ)": 34.5, "r²SCAN-D4": 29.1, "LC-ωPBE-D3(BJ)": 76.8, "CCSD(T)": 36.5, "ωB97M-V in C-PCM": 48.6}, {"member": "Ge(SiH₃)₂F–H", "ωB97M-V": 111.7, "PBE0-D3(BJ)": 100.9, "r²SCAN-D4": 65.7, "LC-ωPBE-D3(BJ)": 139.5, "ωB97M-V in C-PCM": 102.4}, {"member": "Ge(GeH₃)₂F–H", "ωB97M-V": 121.4, "PBE0-D3(BJ)": 103.7, "r²SCAN-D4": 68.7, "LC-ωPBE-D3(BJ)": 148.1, "ωB97M-V in C-PCM": 113.6}], "agreement": {"margin": 4.0, "all methods": {"on_each_member's_sign": {"agree": 3, "disagree": 0}, "on_each_pair's_order": {"agree": 2, "disagree": 0, "too_close_to_tell": 1}}, "PBE0-D3(BJ) against ωB97M-V": {"on_each_member's_sign": {"agree": 3, "disagree": 0}, "on_each_pair's_order": {"agree": 2, "disagree": 0, "too_close_to_tell": 1}, "mean_difference": -15.6, "mean_absolute_difference_as_percent_of_the_mean_size": 16.3, "mean_absolute_difference_in_changes_between_members_as_percent_of_their_mean_size": 10.8}, "r²SCAN-D4 against ωB97M-V": {"on_each_member's_sign": {"agree": 3, "disagree": 0}, "on_each_pair's_order": {"agree": 2, "disagree": 0, "too_close_to_tell": 1}, "mean_difference": -40.8, "mean_absolute_difference_as_percent_of_the_mean_size": 42.8, "mean_absolute_difference_in_changes_between_members_as_percent_of_their_mean_size": 42.4}, "LC-ωPBE-D3(BJ) against ωB97M-V": {"on_each_member's_sign": {"agree": 3, "disagree": 0}, "on_each_pair's_order": {"agree": 3, "disagree": 0}, "mean_difference": 26.2, "mean_absolute_difference_as_percent_of_the_mean_size": 27.5, "mean_absolute_difference_in_changes_between_members_as_percent_of_their_mean_size": 5.4}, "ωB97M-V in C-PCM against ωB97M-V": {"on_each_member's_sign": {"agree": 3, "disagree": 0}, "on_each_pair's_order": {"agree": 3, "disagree": 0}, "mean_difference": -7.07, "mean_absolute_difference_as_percent_of_the_mean_size": 7.4, "mean_absolute_difference_in_changes_between_members_as_percent_of_their_mean_size": 7.6}}}]}